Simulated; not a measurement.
{"property": "segregation of a dopant, solute or vacancy to a planar fault", "host": "Mo", "host_structure": "bcc", "fault": "coherent twin boundary on (1 1 2)", "guest": "Te on a site of Mo", "series": ["Guests on sites of Mo at the coherent twin boundary on (1 1 2) in bcc Mo"], "definition": "A segregation energy is that of the cell with the guest at a site, less that with it at the reference, 9.0 Å from the fault's middle. A negative one means that the fault binds the guest. The crystal is mirrored across the boundary.", "method": "r²SCAN, with plane waves and PAW, in a fixed periodic cell of 168 sites, in which the faults lie 18 Å apart and the guest 8.9 Å from its images. The learned potential PET-MAD, which knows no charge, relaxed 15 starts, with the guest or its neighbours pushed off each site. r²SCAN relaxed every atom, from each ideal site, keeping each start's symmetry, with each grain's centre held sideways, and also the joint centre of the two twin planes. The plane waves faded out smoothly about a cutoff of 450 eV, with Gaussian smearing of 0.2 eV, and energies are taken to zero width. It was relaxed on 4×4×1 k-points, and its energy is on 7×7×2. The DFT code's search for lower electronic states ran on each final structure, on the coarser mesh, and included magnetic ones. PBEsol and RPBE repeated the main sites as single points on r²SCAN's structures, at 300 and 300 eV. The structures were scaled by 0.993 for PBEsol and 1.008 for RPBE, which brings the pure host to that functional's own volume. There is no spin–orbit coupling, and no vibration or temperature. Neighbours are listed out to 3.33 Å, or to 1.22 times the nearest one's distance if that is more.", "known_errors": "These segregation energies haven't been checked against measurements. Wider or longer cells, or denser k-meshes, moved the energies of ten substitutional solutes in nonmagnetic elemental metals by 0.005 eV (5%) on average, and at most by 0.02. Larger cells weren't tried in compounds. A search with three times the starts and no symmetry changed one of 13 cases drawn at random, none of them an interstitial, by over 0.01 eV. That was Ni in TiN, by 0.06, which can leave its site in several directions. A metal's expansion is an estimate, corrected by the finer mesh's stress and a guessed stiffness, and can differ by 0.05 Å from its relaxed structure's.", "segregation_energy_on_the_site_nearest_the_fault's_middle_eV": {"r2SCAN": -0.368, "PBEsol": -0.339, "RPBE": -0.342}, "agreement": "The methods agree on the sign. They span 0.029, or 8% of their mean size.", "lowest_site_near_the_fault": {"height_ang": -1.36, "segregation_energy_eV": {"r2SCAN": -0.397, "PBEsol": -0.363, "RPBE": -0.371}}, "sites": [{"height_ang": 0.0, "segregation_energy_eV": {"r2SCAN": -0.368, "PBEsol": -0.339, "RPBE": -0.342}, "r2SCAN": {"without_the_guest": {"neighbours_ang": "2 Mo at 2.729, 2 Mo at 2.762, 4 Mo at 2.767, 4 Mo at 3.171, 2 Mo at 3.186", "bader_charge_e": 0.0}, "neighbours_ang": "1 Mo at 2.782, 2 Mo at 2.787, 1 Mo at 2.811, 4 Mo at 2.824, 4 Mo at 3.179, 2 Mo at 3.253", "move_off_the_site_ang": 0.03, "bader_charge_e": -0.69, "segregation_on_the_coarser_mesh_eV": -0.364}}, {"height_ang": -1.36, "segregation_energy_eV": {"r2SCAN": -0.397, "PBEsol": -0.363, "RPBE": -0.371}, "r2SCAN": {"without_the_guest": {"neighbours_ang": "1 Mo at 2.698, 3 Mo at 2.711, 2 Mo at 2.729, 2 Mo at 2.767, 1 Mo at 3.130, 2 Mo at 3.143, 2 Mo at 3.171", "bader_charge_e": -0.02}, "neighbours_ang": "1 Mo at 2.737, 3 Mo at 2.768, 1 Mo at 2.787, 2 Mo at 2.829, 1 Mo at 2.837, 1 Mo at 3.157, 2 Mo at 3.174, 2 Mo at 3.179", "move_off_the_site_ang": 0.05, "bader_charge_e": -0.67, "segregation_on_the_coarser_mesh_eV": -0.414}}, {"height_ang": -2.61, "segregation_energy_eV": {"r2SCAN": -0.058}, "r2SCAN": {"without_the_guest": {"neighbours_ang": "2 Mo at 2.711, 1 Mo at 2.719, 2 Mo at 2.729, 2 Mo at 2.734, 1 Mo at 2.762, 4 Mo at 3.143, 1 Mo at 3.150, 1 Mo at 3.186", "bader_charge_e": 0.01}, "neighbours_ang": "2 Mo at 2.767, 1 Mo at 2.781, 1 Mo at 2.787, 1 Mo at 2.794, 2 Mo at 2.809, 1 Mo at 2.814, 2 Mo at 3.149, 2 Mo at 3.167, 1 Mo at 3.188, 1 Mo at 3.225", "move_off_the_site_ang": 0.02, "bader_charge_e": -0.68, "segregation_on_the_coarser_mesh_eV": -0.064}}, {"height_ang": -7.75, "segregation_energy_eV": {"r2SCAN": 0.008}, "r2SCAN": {"without_the_guest": {"neighbours_ang": "7 Mo at 2.728, 1 Mo at 2.735, 6 Mo at 3.150", "bader_charge_e": 0.0}, "neighbours_ang": "5 Mo at 2.787, 3 Mo at 2.793, 5 Mo at 3.168, 1 Mo at 3.177", "move_off_the_site_ang": 0.0, "bader_charge_e": -0.69, "segregation_on_the_coarser_mesh_eV": 0.01}}, {"height_ang": -9.04, "role": "the reference", "stands_at_eV": 0.0, "r2SCAN": {"without_the_guest": {"neighbours_ang": "8 Mo at 2.728, 6 Mo at 3.150", "bader_charge_e": 0.0}, "neighbours_ang": "2 Mo at 2.784, 6 Mo at 2.790, 4 Mo at 3.167, 2 Mo at 3.174", "move_off_the_site_ang": 0.0, "bader_charge_e": -0.68}}], "relaxation_volume_at_the_reference_from_the_cell's_pressure_r2SCAN_ang3": 4.0, "clean_fault_r2SCAN": {"energy_mJ_per_m2": 637, "expansion_along_the_normal_ang": 0.07, "volume_for_each_site_ang3": 15.7}, "perfect_crystal_r2SCAN": {"space_group": "Im-3m (229)", "unstrained_cell_to_which_the_indices_refer": {"a_ang": 3.151, "b_ang": 3.151, "c_ang": 3.151, "alpha": 90.0, "beta": 90.0, "gamma": 90.0}, "bulk_modulus_at_fixed_shape_and_sites_GPa": 272}, "structures_r2SCAN": {"about": "The atoms are those nearest the guest, in Å from it, with z along the fault's normal.", "cell_ang": [[0.0, -8.912, 0.0], [8.186, 4.456, 0.0], [0.0, 0.0, 36.151]], "at_a_height_of_0.0_ang": ["Te 0.000 0.000 0.000", "Mo -2.782 0.000 0.000", "Mo -0.868 0.000 -2.648", "Mo -0.868 0.000 2.648", "Mo 2.811 0.000 0.000", "Mo 0.971 -2.255 -1.394", "Mo 0.971 -2.255 1.394", "Mo 0.971 2.255 -1.394", "Mo 0.971 2.255 1.394", "Mo -1.792 2.244 -1.363", "Mo -1.792 2.244 1.363", "Mo -1.792 -2.244 -1.363", "Mo -1.792 -2.244 1.363", "Mo 1.876 0.000 -2.657", "Mo 1.876 0.000 2.657", "Mo 0.035 4.456 0.000", "Mo -3.609 0.000 -2.622", "Mo -3.609 0.000 2.622", "Mo 0.055 -2.237 -3.919", "Mo 0.055 -2.237 3.919", "Mo 0.055 2.237 -3.919", "Mo 0.055 2.237 3.919", "Mo 3.688 -2.221 -1.363", "Mo 3.688 -2.221 1.363", "Mo 3.688 2.221 -1.363", "Mo 3.688 2.221 1.363"], "at_the_reference": ["Te 0.000 0.000 0.000", "Mo 2.784 0.000 -0.003", "Mo -2.784 0.000 0.003", "Mo -0.925 0.000 -2.631", "Mo 0.925 0.000 2.631", "Mo -0.932 2.277 1.317", "Mo 0.932 2.277 -1.317", "Mo -0.932 -2.277 1.317", "Mo 0.932 -2.277 -1.317", "Mo -1.830 2.235 -1.296", "Mo 1.830 2.235 1.296", "Mo -1.830 -2.235 -1.296", "Mo 1.830 -2.235 1.296", "Mo -1.830 0.000 2.594", "Mo 1.830 0.000 -2.594", "Mo 0.000 -4.456 0.000", "Mo -3.642 -2.231 1.294", "Mo 3.642 2.231 -1.294", "Mo -3.642 2.231 1.294", "Mo 3.642 -2.231 -1.294", "Mo 3.651 0.000 2.585", "Mo -3.651 0.000 -2.585", "Mo 0.001 2.237 3.880", "Mo -0.001 2.237 -3.880", "Mo 0.001 -2.237 3.880", "Mo -0.001 -2.237 -3.880"]}, "run_times": ["r²SCAN relaxation of the perfect crystal, in the DFT code (1 atoms): 13 s on 8 vCPUs (AMD EPYC).", "a search of a boundary's structures on the learned potential PET-MAD (28 atoms): 36 s on 16 vCPUs (Intel Xeon).", "r²SCAN relaxation of a fault, with single points of it and of the perfect crystal, in the DFT code, in which at least one calculation stopped for want of memory (28 atoms): 1,728 s on 16 vCPUs (AMD EPYC).", "a search of a guest's sites and forms on the learned potential PET-MAD (168 atoms): 60 s on 16 vCPUs (AMD EPYC).", "r²SCAN runs of the wide cell without a guest, in the DFT code, 2 runs (168 atoms): 163 to 1,948 s each on 16 vCPUs (AMD EPYC).", "r²SCAN relaxation and single point of a guest at one site, in the DFT code, 5 runs (168 atoms): 2,031 to 3,237 s each on 32 vCPUs (AMD EPYC).", "PBEsol search for the perfect crystal's volume, in the DFT code (1 atoms): 5 s on 8 vCPUs (AMD EPYC).", "PBEsol single points on r²SCAN's structures, in the DFT code, 3 runs (168 atoms): 1,120 to 1,538 s each on 16 vCPUs (AMD EPYC).", "RPBE search for the perfect crystal's volume, in the DFT code (1 atoms): 6 s on 8 vCPUs (AMD EPYC).", "RPBE single points on r²SCAN's structures, in the DFT code, 3 runs (168 atoms): 1,260 to 1,562 s each on 16 vCPUs (AMD EPYC, Intel Xeon)."]}